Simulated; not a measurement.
{"formula": "Cs2Ge4O9", "space_group": "P6_3/m", "property": "band gap", "method": {"name": "HSE06, without phonons or spin–orbit coupling, but for the values that name the coupling", "program": "dft", "known_error": "In our tests on crystals other than halides to which it gave 4 to 6 eV, HSE06 missed 14 measured band gaps by 0.4 eV on average, nearly always too narrow, and 28 edges of absorption by as much, either way."}, "structure": {"cell": {"a": 7.143, "c": 10.168}, "sites": [["Cs", "4f", "1/3", "2/3", 0.0572], ["Ge", "2b", 0, 0, 0], ["Ge", "6h", 0.3632, 0.142, 0.25], ["O", "6h", 0.4983, 0.4281, 0.25], ["O", "12i", 0.0285, 0.7959, 0.604]], "relaxed_in": "r²SCAN", "starting_structure": "a guess, made by putting other elements into another crystal's structure, and relaxing or resizing it with learned potentials"}, "values": {"band_gap_eV": 4.67, "gap_type": "indirect", "valence_top_at": "M", "conduction_bottom_at": "Γ", "least_direct_gap_eV": 4.82, "least_direct_gap_at": "Γ", "band_gap_with_spin_orbit_eV": 4.67}, "ground_state": {"method": "r²SCAN", "program": "dft", "energy_above_hull_meV_per_atom": 0, "band_gap_eV": 3.52, "magnetic_order": "none"}, "notes_on_the_results": {"notes": ["Spin–orbit coupling doesn't change the gap in r²SCAN on this structure, and so is taken not to change HSE06's."]}, "run_times": {"this_property": ["HSE06 single point with band energies (30 atoms, 18 k-points, bands at 2 k-points): 29 s on 16 vCPUs (Intel Xeon).", "r²SCAN+SOC single point with band energies (30 atoms, 48 k-points, with a search for the band edges over many further k-points): 29 s on 16 vCPUs (Intel Xeon).", "Together these used 15 vCPU-minutes.", "Of these, the runs added for a study of the band edges with spin–orbit coupling (methods run: r²SCAN+SOC) used 7.7 vCPU-minutes.", "A calculation may also rest on runs that weren't added for it."]}}